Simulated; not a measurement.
{"property": "local vibrational modes of a defect", "host": "4H-SiC", "formula": "SiC", "defect": "Ti on a site of Si paired with an interstitial N", "symbol": "Ti_Si–N_i", "charge": "+2", "space_group_of_the_host": "P6_3mc", "series": ["Local modes of an interstitial N paired with another defect, in 4H-SiC", "Local modes of Ti_Si–N_i in 4H-SiC, by charge", "Local modes of Ti_Si–N_i(+2) across hosts"], "method": "Every value is calculated by DFT, and not measured, in the plane-wave PAW program VASP 6.6.1, and is in the meta-GGA r²SCAN unless it's under another method's name. The cell has 96 sites, on the lattice of r²SCAN in our DFT code, with one mean-value k-point, a cutoff of 500 eV and the PAW files C_GW_new, N_GW_new, Si and Ti_sv_GW. Its charge has a uniform background, and its forces no correction for that. Each run began with a rough one in PBEsol, from neutral atoms, whose mismatch in charge can set off a BRMIX warning there. The form and spin that it starts from were the lowest at this charge in HSE06, in a search of many sites, shapes and spins in our DFT code, on an earlier build, in which this charge is stable for some Fermi levels. That leaves out states whose carrier spreads into the host's bands. Such a search misses a lower form in about 4% of cases. r²SCAN relaxed that start, and moved the light atom (N#1) by ±0.02 Å along three axes. The other force constants began as the perfect supercell's in r²SCAN, with guessed springs for new bonds. Those that a local mode needs were then calculated, by further moves along it, until at least 95% of it lay along calculated moves. That analysis is by our own code. To compare methods, the screened hybrid HSE06 and the GGAs PBEsol and RPBE were each set to relax the defect in that cell, and to move it there along the highest of those modes, up to three (only the highest of a degenerate set), allowing for a small change in their shape. All keep that one lattice. Each method's own would change its values. There is no dispersion term, spin–orbit coupling, temperature or zero-point expansion of the lattice.", "lab_check": "For modes of heavier atoms, r²SCAN passed a check against 45 measured lines in semiconductors, with none in an oxide. It found no mode for one. Its harmonic values of the rest were 2.0% off on average and 9% at worst, and its changes between defects in one host were 8% off, with the right sign in 269 of the 270 that were over 3%. HSE06 was about 2% off, and PBEsol and RPBE 3 to 4% too low. Over both H and heavier atoms, 45 isotope shifts were 4.6% off. Most of the measured lines were read in abstracts, reviews and tables, and no mode in a gap of the host's bands was among them.", "known_error": "In 95 defects in oxides, nitrides and other crystals with wide gaps, a cell of about twice this size changed local modes by 0.5% on average and 2.6% at most, but for one that relaxed otherwise. A 2×2×2 k-mesh changed those of about 120 defects by 0.2% on average and 3% at most. Harder PAW files at 950 eV changed 115 defects' modes by 0.5% on average and 7% at most. Moving every atom changed three defects' by at most 0.2%. A mode near a band's edge can count as local in one cell and not in another, and one can be missed if it's weakly localised, above all in a gap, or if it lies mostly on a displaced neighbour. Under 1,000 cm⁻¹ HSE06's values, which come from its forces, are now and then rough. ", "definitions": "A local mode here lies outside the perfect crystal's phonon bands (over 1% above their top, or in a gap and 2.5% clear of them), and has at least 30% of its kinetic energy on the light atoms and their neighbours. The defect's other atoms may have modes of their own, which are given apart, and only where they were calculated and lie over 2% above the bands. The point group is that of the atoms within about 3 Å of the defect, to 0.05 Å. Modes that it makes degenerate are given as one, at their mean, since the cell's shape and its k-points can split them, and can lower the point group too. Wavenumbers are harmonic unless they're called anharmonic, and are for each element's commonest isotope. Whether a mode shows in infrared absorption or Raman scattering isn't calculated. A light atom's force constants and own wavenumbers are with every other atom held, along its three principal axes, and aren't lines of a spectrum. Its quartiles are those of the wavenumbers among which its kinetic energy along that axis is shared once all atoms move. Inside the host's bands these are rough, since they rest mostly on the perfect crystal's force constants, and are no sharp lines. A small v is a vacancy.", "structure_in_r²SCAN": {"shape": "One N lies 0.83 Å from a 4-fold site of C, with 1 C at 1.26 Å, 1 Si at 1.81 Å and 1 Ti at 2.11 Å. One Ti lies 0.67 Å from a 4-fold site of Si, with 5 C at 1.97 to 2.74 Å and 1 N at 2.11 Å. Those two atoms are 2.11 Å apart. Of the host's other atoms, these have drawn apart: Si–C from 1.89 to 2.54 Å.", "point_group": "Cs", "atoms_Å": {"N#1": "0.000 0.000 0.000", "C#2": "-0.937 -0.534 0.658", "Si#3": "1.230 0.715 1.122", "Ti#4": "-0.501 -0.290 -2.033"}, "largest_force_left_eV/Å": 0.008}, "electrons_in_r²SCAN": {"net_spin_μB": 1, "moments_in_the_atoms'_spheres_μB": {"N#1": 0.41, "C#2": 0.06}, "least_gap_within_one_spin_at_the_k_point_eV": 1.02, "energies_of_other_net_spins_above_it_unrelaxed_eV": {"3 μB": 1.4}}, "top_of_the_host's_phonon_bands_in_r²SCAN": "956 cm⁻¹, from the force constants of a perfect cell of 160 sites. Those lack the long-range field of the longest longitudinal optical waves, which may lie higher, or in a gap. Without that field a gap among the optical bands can also close, and a mode in it then isn't listed.", "local_modes": [{"r²SCAN_wavenumber_cm⁻¹": 1556, "degeneracy": 1, "lies": "63% above the host's phonon bands", "motion": "It mainly stretches C#2–N#1.", "shares_of_its_kinetic_energy": {"C#2": 0.55, "N#1": 0.45}, "moves_for_a_longest_of_1": {"N#1": "0.64 0.37 -0.41", "C#2": "-0.75 -0.42 0.51"}, "changes_of_bonds_with_those_moves": {"N#1–C#2": 1.84, "N#1–Si#3": -0.31, "N#1–Ti#4": -0.18}, "direction_of_N#1's_move": "61° from the c axis", "isotopes_in_r²SCAN": [{"change": "¹⁵N in place of ¹⁴N at N#1", "wavenumber_cm⁻¹": 1532, "shift_cm⁻¹": -23.4}, {"change": "¹³C in place of ¹²C at C#2", "wavenumber_cm⁻¹": 1523, "shift_cm⁻¹": -32.9}], "by_method_cm⁻¹": {"r²SCAN": 1556, "HSE06": 1629, "PBEsol": 1510, "RPBE": 1508}, "methods'_range_as_%_of_their_mean": 7.8}], "light_atoms_in_r²SCAN": [{"atom": "N#1", "neighbours_Å": {"C#2": 1.263, "Si#3": 1.812, "Ti#4": 2.114}, "principal_axes": [{"axis": "-0.78 -0.44 0.45", "force_constant_eV/Å²": 61.4, "own_wavenumber_cm⁻¹": 1092, "quartiles_cm⁻¹": [360, 620, 1560]}, {"axis": "0.39 0.22 0.89", "force_constant_eV/Å²": 14.5, "own_wavenumber_cm⁻¹": 531, "quartiles_cm⁻¹": [380, 530, 620]}, {"axis": "-0.50 0.87 0.00", "force_constant_eV/Å²": 5.67, "own_wavenumber_cm⁻¹": 332, "quartiles_cm⁻¹": [270, 320, 350]}]}], "bonds_by_method_Å": {"N#1–C#2": {"r²SCAN": 1.263, "HSE06": 1.252, "PBEsol": 1.275, "RPBE": 1.276}}, "host_crystal": {"primitive_cell_Å": ["3.0779 0.0000 0.0000", "-1.5390 2.6655 0.0000", "0.0000 0.0000 10.0772"], "supercell_matrices": {"96 sites": [[4, 2, 0], [-2, 2, 0], [1, 2, 1]]}}, "run_times": ["r²SCAN relaxation, force constants and local modes, in VASP, in the small cell (97 atoms): 2,240 s on 16 vCPUs (AMD EPYC).", "HSE06 relaxation and displacements, in VASP, in the small cell (97 atoms): 2,808 s on 32 vCPUs (AMD EPYC).", "PBEsol relaxation and displacements, in VASP, in the small cell (97 atoms): 535 s on 16 vCPUs (AMD EPYC).", "RPBE relaxation and displacements, in VASP, in the small cell (97 atoms): 499 s on 16 vCPUs (AMD EPYC).", "r²SCAN single point at another spin, in VASP, in the small cell (97 atoms): 177 s on 16 vCPUs (Intel Xeon)."]}